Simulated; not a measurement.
{"series": "Ordered monolayers: R = phenyl; bare α-Al₂O₃(0001); 2.56 molecules per nm²", "what_changes": "the head", "about": "These values are gathered from the members' own records, and the series may have further members that aren't given here. A pair of members is compared in the methods that have both. The methods disagree on it if two put it in opposite orders, each by more than any stated margin, and it's otherwise too close to tell if one is within that margin. Signs are counted likewise. A percentage is null where the mean size is within the margin. Agreement between methods doesn't show that they're right.", "quantities": [{"quantity": "the energy of the equation, per molecule, in eV", "methods_and_checks": ["Plane-wave PAW DFT in VASP 6.6.1, at 0 K with no vibrations. rev-vdW-DF2 relaxed the structures, and r²SCAN+rVV10, optB88-vdW and BEEF-vdW are single points on those. These calculations missed our marks against measured monolayers, as their changes of work function are off by 69 to 87%, mostly too negative, and their energies are unchecked. A second, harder search of 55 random layers found a packing over 0.1 eV lower for 3 of them, by up to 0.3 eV (16%). It moved their changes of work function, which depend strongly on the packing, by about 0.14 eV (12%) on average, and by up to 1.6 eV."], "members": [{"member": "R–COOH → RCOO* + H*", "rev-vdW-DF2": -2.54, "r²SCAN+rVV10": -2.73, "optB88-vdW": -2.81, "BEEF-vdW": -2.18}, {"member": "R–NH₂ → RNH₂*", "rev-vdW-DF2": -1.86, "r²SCAN+rVV10": -2.03, "optB88-vdW": -2.02, "BEEF-vdW": -1.53}, {"member": "R–OH → RO* + H*", "rev-vdW-DF2": -2.21, "r²SCAN+rVV10": -2.34, "optB88-vdW": -2.43, "BEEF-vdW": -1.85}, {"member": "R–PO(OH)₂ → RPO₃H* + H*", "note": "Protons moved as it relaxed. In each cell the molecules have given 2 to the face, where by the equation they give 1. The values are of the relaxed structure. One of the face's Al has moved by 2.0 Å under the layer, and the values include that change of the face.", "rev-vdW-DF2": -4.62, "r²SCAN+rVV10": -4.93, "optB88-vdW": -4.88, "BEEF-vdW": -4.26}, {"member": "R–SH → RS* + H*", "rev-vdW-DF2": -2.19, "r²SCAN+rVV10": -2.34, "optB88-vdW": -2.4, "BEEF-vdW": -1.77}, {"member": "R–SO₃H → RSO₃* + H*", "rev-vdW-DF2": -3.2, "r²SCAN+rVV10": -3.44, "optB88-vdW": -3.51, "BEEF-vdW": -2.73}], "agreement": {"margin": 0.1, "all methods": {"on_each_member's_sign": {"agree": 6, "disagree": 0}, "on_each_pair's_order": {"agree": 14, "disagree": 0, "too_close_to_tell": 1}}, "r²SCAN+rVV10 against rev-vdW-DF2": {"on_each_member's_sign": {"agree": 6, "disagree": 0}, "on_each_pair's_order": {"agree": 14, "disagree": 0, "too_close_to_tell": 1}, "mean_difference": -0.198, "mean_absolute_difference_as_percent_of_the_mean_size": 7.2, "mean_absolute_difference_in_changes_between_members_as_percent_of_their_mean_size": 6.9}, "optB88-vdW against rev-vdW-DF2": {"on_each_member's_sign": {"agree": 6, "disagree": 0}, "on_each_pair's_order": {"agree": 14, "disagree": 0, "too_close_to_tell": 1}, "mean_difference": -0.238, "mean_absolute_difference_as_percent_of_the_mean_size": 8.6, "mean_absolute_difference_in_changes_between_members_as_percent_of_their_mean_size": 5.7}, "BEEF-vdW against rev-vdW-DF2": {"on_each_member's_sign": {"agree": 6, "disagree": 0}, "on_each_pair's_order": {"agree": 14, "disagree": 0, "too_close_to_tell": 1}, "mean_difference": 0.383, "mean_absolute_difference_as_percent_of_the_mean_size": 13.8, "mean_absolute_difference_in_changes_between_members_as_percent_of_their_mean_size": 5.1}}}, {"quantity": "the change of work function, in eV", "methods_and_checks": ["Plane-wave PAW DFT in VASP 6.6.1, at 0 K with no vibrations. rev-vdW-DF2 relaxed the structures, and r²SCAN+rVV10, optB88-vdW and BEEF-vdW are single points on those. These calculations missed our marks against measured monolayers, as their changes of work function are off by 69 to 87%, mostly too negative, and their energies are unchecked. A second, harder search of 55 random layers found a packing over 0.1 eV lower for 3 of them, by up to 0.3 eV (16%). It moved their changes of work function, which depend strongly on the packing, by about 0.14 eV (12%) on average, and by up to 1.6 eV."], "members": [{"member": "R–COOH → RCOO* + H*", "rev-vdW-DF2": -0.32, "r²SCAN+rVV10": -0.28, "optB88-vdW": -0.32, "BEEF-vdW": -0.28}, {"member": "R–NH₂ → RNH₂*", "rev-vdW-DF2": -1.24, "r²SCAN+rVV10": -1.21, "optB88-vdW": -1.26, "BEEF-vdW": -1.23}, {"member": "R–OH → RO* + H*", "rev-vdW-DF2": -0.42, "r²SCAN+rVV10": -0.38, "optB88-vdW": -0.43, "BEEF-vdW": -0.37}, {"member": "R–PO(OH)₂ → RPO₃H* + H*", "note": "Protons moved as it relaxed. In each cell the molecules have given 2 to the face, where by the equation they give 1. The values are of the relaxed structure. One of the face's Al has moved by 2.0 Å under the layer, and the values include that change of the face.", "rev-vdW-DF2": -0.55, "r²SCAN+rVV10": -0.47, "optB88-vdW": -0.55, "BEEF-vdW": -0.46}, {"member": "R–SH → RS* + H*", "rev-vdW-DF2": -0.51, "r²SCAN+rVV10": -0.45, "optB88-vdW": -0.51, "BEEF-vdW": -0.46}, {"member": "R–SO₃H → RSO₃* + H*", "rev-vdW-DF2": 0.23, "r²SCAN+rVV10": 0.29, "optB88-vdW": 0.24, "BEEF-vdW": 0.29}], "agreement": {"margin": 0.3, "all methods": {"on_each_member's_sign": {"agree": 4, "disagree": 0, "too_close_to_tell": 2}, "on_each_pair's_order": {"agree": 9, "disagree": 0, "too_close_to_tell": 6}}, "r²SCAN+rVV10 against rev-vdW-DF2": {"on_each_member's_sign": {"agree": 4, "disagree": 0, "too_close_to_tell": 2}, "on_each_pair's_order": {"agree": 9, "disagree": 0, "too_close_to_tell": 6}, "mean_difference": 0.0517, "mean_absolute_difference_as_percent_of_the_mean_size": 9.5, "mean_absolute_difference_in_changes_between_members_as_percent_of_their_mean_size": 4.1}, "optB88-vdW against rev-vdW-DF2": {"on_each_member's_sign": {"agree": 5, "disagree": 0, "too_close_to_tell": 1}, "on_each_pair's_order": {"agree": 9, "disagree": 0, "too_close_to_tell": 6}, "mean_difference": -0.00333, "mean_absolute_difference_as_percent_of_the_mean_size": 1.2, "mean_absolute_difference_in_changes_between_members_as_percent_of_their_mean_size": 2.2}, "BEEF-vdW against rev-vdW-DF2": {"on_each_member's_sign": {"agree": 4, "disagree": 0, "too_close_to_tell": 2}, "on_each_pair's_order": {"agree": 9, "disagree": 0, "too_close_to_tell": 6}, "mean_difference": 0.05, "mean_absolute_difference_as_percent_of_the_mean_size": 9.2, "mean_absolute_difference_in_changes_between_members_as_percent_of_their_mean_size": 5.7}}}]}